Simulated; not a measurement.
{"property": "ideal shear strength", "host": "SrTiO3", "host_structure": "cubic perovskite", "load": "shear on (1 1 0) along [0 0 1]", "series": ["Ideal strengths of cubic perovskite SrTiO3", "The ideal strength of cubic perovskite crystals in shear on (1 1 0) along [0 0 1]"], "definition": "The crystal's (1 1 0) planes, whose normal is z, are sheared evenly towards [0 0 1], which is x, with its atoms and the other five stresses relaxed. The ideal strength is the first peak of the true stress against the engineering strain, along a path that keeps the cell's periodicity and the symmetry that the load leaves. It is an upper bound for a crystal with no defects, and real ones usually fail far below it.", "method": "r²SCAN, PBEsol and RPBE each relaxed the crystal and followed its own path, in VASP 6.6.1 (a patched build), in a cell of 5 atoms with 256 k-points and Gaussian smearing of 0.07 eV. All values are from plane waves to 600 eV and the PAW datasets Sr_sv_GW, Ti_sv_GW and O_GW_new. Stresses were corrected for the basis's Pulay stress. An optimiser of ours relaxed whatever the load's symmetry leaves free, until what was left should change the stress by about 1% or 0.02 GPa, though a point, even the peak, can be some 6% high where the crystal is about to give way. The highest point was then nudged, within that symmetry, and relaxed again more tightly. A fall of under 2% or 0.03 GPa isn't counted as a peak. The peak is the highest calculated point, so its strain can be off by half a step, and its stress can be about 2% low. HSE06 is a single point at r²SCAN's peak, on 54 k-points. Its stress is the slope of its energy along that path, with r²SCAN's change to the finer mesh added, so it only estimates its own peak. The runs had no spin, and at the highest stress a start from parallel moments found no lower state. Gaps are those on the k-mesh. There is no spin–orbit coupling, zero-point motion or temperature.", "known_errors": "On the cases calculated so far, the main method missed its check against published measurements, most of them taken from abstracts or at second hand: a crystal's lowest limit in shear differed from the stress at an indenter's first pop-in by 38% (1.9 GPa) at the median of 22 crystals, and was the higher in 12, and the order was right in 83% of the pairs whose measurements differ by over 30%. In a sample of cases, a finer k-mesh with less smearing moved most peaks by under 1%, but several metals' by up to 7%. Where a curve pauses, the mesh can also decide whether that pause counts as the first peak, and so change the value severalfold. Single points in a second code, our DFT code, on the same structures gave most peak stresses within 2%, and all over 1 GPa within 6%. Where PBEsol's peak was estimated in the same way as HSE06's, as a test, it missed that functional's own by 1% at the median, but by over 10% in a few cases.", "doubts": ["Some of these results are doubtful; see the notes after them."], "peak_stress_GPa": {"r2SCAN": 40.2, "PBEsol": 38.5, "RPBE": 33.3, "HSE06": 40.8}, "agreement": "The methods span 7.5 GPa, or 20% of their mean size.", "strain_at_the_peak_percent": {"r2SCAN": 42.0, "PBEsol": 45.5, "RPBE": 42.0}, "how_the_path_ends": {"r2SCAN, PBEsol and RPBE": "The stress passes through a smooth peak."}, "earlier_instability": "Whether a distortion that the path forbids sets in earlier wasn't tested.", "unstrained_crystal": {"space_group": "Pm-3m (221)", "conventional_cell_to_which_the_indices_refer": {"r2SCAN": {"a_ang": 3.906}, "PBEsol": {"a_ang": 3.892}, "RPBE": {"a_ang": 3.972}}, "structure_r2SCAN": {"cell_ang": [[0.0, 2.762, 2.762], [0.0, -2.762, 2.762], [3.906, 0.0, 0.0]], "atoms_ang": ["Sr 0.000 0.000 0.000", "Ti 1.953 0.000 2.762", "O 0.000 0.000 2.762", "O 1.953 -1.381 1.381", "O 1.953 1.381 1.381"]}}, "path_r2SCAN": {"columns": ["strain_percent", "stress_GPa", "energy_meV_per_atom", "volume_change_percent", "strain_along_z_percent", "the_Sr–O_bond_that_stretches_most_ang", "gap_eV"], "rows": ["0.0 | 0.0 | 0.0 | 0.0 | 0.0 | 2.762 | 2.25", "1.4 | 1.72 | 0.9 | 0.0 | 0.0 | 2.763 | 2.22", "3.5 | 4.29 | 5.6 | 0.0 | 0.0 | 2.765 | 2.16", "7.0 | 8.57 | 22.3 | 0.1 | 0.2 | 2.774 | 2.04", "10.5 | 12.8 | 50.3 | 0.2 | 0.4 | 2.789 | 1.91", "14.0 | 17.1 | 89.4 | 0.4 | 0.8 | 2.811 | 1.74", "17.5 | 21.3 | 139.7 | 0.7 | 1.3 | 2.839 | 1.55", "21.0 | 25.3 | 201.2 | 1.1 | 1.9 | 2.874 | 1.34", "24.5 | 29.2 | 273.6 | 1.6 | 2.7 | 2.916 | 1.11", "28.0 | 32.7 | 356.9 | 2.3 | 3.7 | 2.967 | 0.87", "31.5 | 35.6 | 449.8 | 3.3 | 4.8 | 3.024 | 0.65", "35.0 | 37.9 | 551.6 | 4.4 | 6.2 | 3.089 | 0.45", "38.5 | 39.4 | 658.7 | 6.0 | 7.6 | 3.158 | 0.28", "42.0 | 40.2 | 770.5 | 7.6 | 9.1 | 3.23 | 0.14", "45.5 | 40.1 | 883.5 | 9.5 | 10.7 | 3.305 | 0.03", "49.0 | 39.4 | 996.6 | 11.5 | 12.2 | 3.382 | 0.06", "52.5 | 38.2 | 1106.0 | 13.6 | 13.6 | 3.458 | 0.07"]}, "path_PBEsol_strain_percent_and_stress_GPa": "0.0 0.0; 1.4 1.6; 3.5 4.0; 7.0 8.01; 10.5 12.0; 14.0 16.0; 17.5 19.9; 21.0 23.7; 24.5 27.4; 28.0 30.7; 31.5 33.7; 35.0 35.9; 38.5 37.5; 42.0 38.3; 45.5 38.5; 49.0 37.8; 52.5 36.6", "path_RPBE_strain_percent_and_stress_GPa": "0.0 0.0; 1.4 1.48; 3.5 3.71; 7.0 7.41; 10.5 11.1; 14.0 14.8; 17.5 18.3; 21.0 21.8; 24.5 25.0; 28.0 27.8; 31.5 30.1; 35.0 31.9; 38.5 32.9; 42.0 33.3; 45.5 33.0; 49.0 32.4", "at_the_highest_stress_r2SCAN": {"space_group": "C2/m (12)", "stresses_xx_yy_zz_yz_xz_xy_GPa_tension_positive": [0.01, -0.03, 0.04, 0.0, 40.2, 0.0], "bonds_in_the_cell_with_their_lengths_unstrained_and_here_ang": ["2 Sr–O: 2.76 to 3.23", "4 Sr–O: 2.76 to 3.20", "4 Ti–O: 1.95 to 2.16", "2 Sr–O: 2.76 to 2.87", "2 Ti–O: 1.95 to 1.86", "4 Sr–O: 2.76 to 2.44"], "structure": {"cell_ang": [[1.16, 2.867, 3.015], [1.16, -2.867, 3.015], [3.71, 0.0, 0.0]], "atoms_ang": ["Sr 0.000 0.000 0.000", "Ti 3.015 0.000 3.015", "O 1.160 0.000 3.015", "O 2.435 -1.434 1.507", "O 2.435 1.434 1.507"]}}, "gaps_there_on_HSE06's_mesh_eV": {"HSE06": 1.05, "r2SCAN": 0.12}, "notes_on_the_results": {"doubts": ["In r²SCAN this structure is unstable, or nearly so, even with no load: its lowest phonon is 2.88i THz at Γ, and its stiffness's least eigenvalue 123 GPa. So the values are those of a crystal that may distort only as far as its cell and symmetry allow.", "The peak is far out, so a distortion that the path forbids may well set in much earlier."]}, "run_times": ["r²SCAN relaxation of the crystal, in VASP (5 atoms): 111 s on 16 vCPUs (AMD EPYC).", "r²SCAN relaxations along the path, in VASP (5 atoms): 652 s on 16 vCPUs (Intel Xeon).", "r²SCAN single point at the peak, and a trial of moments, in VASP (5 atoms): 93 s on 16 vCPUs (AMD EPYC).", "HSE06 single point at the peak, in VASP (5 atoms): 391 s on 32 vCPUs (Intel Xeon).", "r²SCAN single point at the peak, in VASP (5 atoms): 66 s on 16 vCPUs (AMD EPYC).", "r²SCAN phonons and stiffness of the unstrained crystal, in VASP (20 atoms): 211 s on 32 vCPUs (AMD EPYC).", "PBEsol relaxation of the crystal, in VASP (5 atoms): 20 s on 16 vCPUs (AMD EPYC).", "PBEsol relaxations along the path, in VASP (5 atoms): 395 s on 16 vCPUs (AMD EPYC).", "RPBE relaxation of the crystal, in VASP (5 atoms): 35 s on 16 vCPUs (AMD EPYC).", "RPBE relaxations along the path, in VASP (5 atoms): 286 s on 16 vCPUs (AMD EPYC)."]}